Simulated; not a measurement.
{"material": "Cmcm TiSi₂(010) on P-3m1 GeSb₄Te₇(0001)", "family": "metals on semiconductors and insulators", "design": {"substrate": "GeSb4Te7", "film": "TiSi2 Cmcm", "fit": 1}, "method": "Our DFT code. r²SCAN+rVV10 with PAW at 480 eV and a dipole correction, on two stoichiometric slabs that meet at one interface, in vacuum. A metal's slab is about 12 Å thick, and another's about 18 to 22 Å, or less in the densest crystals. The learned potential PET-MAD, with D3, thins the strained film, relaxes each slab's far face, and searches the placings of a few stored endings. It moves a magnetic metal, and some other magnets, only as a whole, and those thin as a usual metal does. For up to three pairs of endings, DFT then relaxes up to 6 Å on each side of the interface, with the rest of the film rigid, and the same atoms of each slab alone. The values are those of the pair with the highest work of separation less the cost of its two cuts, which is the potential's less what the bare slabs gain in DFT. Band edges are the unstrained bulk crystals' in HSE06, plus spin–orbit shifts from r²SCAN in VASP where an element is as heavy as Cu (in a magnet, only with Se, Br, Te or I). They are lined up by the atoms' potentials in each slab's middle, and followed to the interface along any field there. Where a metal's carriers enter r²SCAN's own bands, they are read just behind the relaxed atoms. The crystals were relaxed once beforehand in VASP's r²SCAN+rVV10, and PET-MAD ranked their faces.", "check_against_measurements": {"summary": "The barriers were compared with published measurements on 249 pairs, whatever face was measured and with a pair's two barriers related by its measured gap, and were 0.45 eV off for electrons and 0.53 for holes (root mean square), with the largest misses on wide gaps. Their differences between two substrates under one metal beat predicting none, though for electrons only narrowly without the gaps of over 5 eV, but those between two metals on one substrate didn't: they were 0.44 eV off against 0.38, though 70% of those measured at 0.2 eV or more had the right sign. The works were compared with those of 62 pairs, mostly from liquid drops on ceramics or glass and then raised by 28% (the median by which the solid metals' calculated surface energies exceed their liquids' measured surface tensions), and were 0.76 J/m² too high on average, most of all on nitrides, SiC and diamond, and their differences were worse than predicting none (1.04 against 0.54 J/m²). The dipole is unchecked. Where two metals' barriers were calculated to differ by 0.65 eV or more, the measured difference was typically a third of that, so a ranking of metals is the calculation's, and may not hold in real contacts. The 25 electron barriers that were calculated at 0.6 eV or less, with 1.5 eV or more for holes, were 0.5 eV too low on average. About a fifth of the library was added after this comparison: most of its magnets, ordered alloys and semimetals, every crystal of over 24 atoms, and those with Pr, Nd or a noble gas. Eleven electron barriers with those metals, seven of them Cr's, were then 0.77 eV off, or 0.43 without Cr on BN, which was 2.2 eV too low. Three more were stopped unfinished.", "properties": {"electron barrier": {"bar": "missed, with an error in a change of substrate of 0.63 eV, against a bar of 0.40 and 1.31 for predicting no change", "least_change_taken_as_resolved": "0.65 eV"}, "hole barrier": {"bar": "missed, with an error in a change of substrate of 0.80 eV, against a bar of 0.40 and 1.71 for predicting no change", "least_change_taken_as_resolved": "0.8 eV"}}, "failed": {"a barrier's change between two metals on one substrate": "an error of 0.44 eV, against a bar of 0.40 and 0.38 for predicting no change", "work of separation": "an error in a change of 1.04 J/m², against a bar of 0.45 and 0.54 for predicting no change"}}, "known_limit": "Against measurements of liquid metals on crystals with a gap, this method's works of separation did worse than predicting no change. They are those of ideal, clean faces, and can be many times the measured ones, above all on diamond, SiC and nitrides.", "no_result": "The band edges of bulk GeSb₄Te₇ couldn't be calculated, so no DFT was run on the interface. The electrons did not reach self-consistency.", "run_times": ["structure search with the learned potential PET-MAD and D3 (132 atoms): 160 s on 16 vCPUs (AMD EPYC).", "r²SCAN+rVV10 potentials and edges of a bulk crystal in our DFT code (12 atoms): 17 s on 16 vCPUs (AMD EPYC).", "HSE06 band edges of a bulk crystal in our DFT code (12 atoms): 36 s on 16 vCPUs (AMD EPYC).", "a step, with no result: 393 s on 16 vCPUs (AMD EPYC)."]}